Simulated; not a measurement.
{"formula": "K3Mo2O6F3", "space_group": "P6_3/mmc", "property": "Bader charges", "method": {"name": "r²SCAN, with Bader's analysis of the density", "program": "our DFT code", "known_error": "In our tests on over 100 crystals, our DFT code's and VASP's mean charges of an element differed by 0.01 e in the median, and by about 0.3 e at most, in perchlorates, where our DFT code's match a calculation with all the electrons."}, "notes": ["A Bader charge is not an oxidation state: in a salt it's usually smaller, and in an alloy it also counts how the atoms share the space.", "Our own script averages the atoms' charges, and gives any maximum of the density on a bond between two like atoms of a non-metal or metalloid to those atoms.", "The remaining notes are on the crystal's structure and ground state.", "In a wide-gap oxide of Ti, V, Nb, Ta, Mo or W, the gap in r²SCAN is typically 0 to 15% below the measured edge of absorption, by our tests."], "structure": {"cell": {"a": 5.892, "c": 14.841}, "sites": [["K", "2c", "1/3", "2/3", 0.25], ["K", "4f", "1/3", "2/3", 0.5498], ["Mo", "4e", 0, 0, 0.1387], ["O", "12k", 0.1565, 0.313, 0.093], ["F", "6h", 0.8605, 0.721, 0.25]], "relaxed_in": "r²SCAN", "starting_structure": "a guess, made by putting other elements into another crystal's structure, and relaxing or resizing it with learned potentials"}, "values": {"mean_charges_e": {"K": 0.9, "Mo": 2.76, "O": -0.99, "F": -0.77}, "mean_basin_volumes_Å3": {"K": 19.7, "Mo": 9.3, "O": 16.4, "F": 15.4}}, "ground_state": {"method": "r²SCAN", "program": "our DFT code", "energy_above_hull_meV_per_atom": 0, "magnetic_order": "none"}, "run_times": {"this_property": ["Our DFT code, r²SCAN single point with Bader charges (28 atoms, 147 k-points): 11 s on 16 vCPUs (Intel Xeon)."]}}